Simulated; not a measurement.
{"formula": "LuO(IO3)", "space_group": "Pca2_1", "property": "orbital make-up of the electronic states", "method": {"name": "r²SCAN+rVV10, with Löwdin's projections of the states", "program": "our DFT code", "known_error": "In our tests on 61 crystals, our DFT code and VASP agreed within 0.05 eV on a centre and 1 point on a share nine times in ten, but another choice of orbitals often changes a share by 10 to 60% of itself, and typically moves a centre by 0.1 eV, or by 0.3 for an early metal's d and 0.7 for a metal's p."}, "notes": ["Our DFT code projects the states on free atoms' orbitals, made orthogonal by Löwdin's method, and our own script averages over energy, so counts and shares are approximate.", "A shell's centre is the mean energy of the middle 80% of its filled states, over all its element's atoms, and its marks are the means around their 10% and 90% points. Its count includes its share of the bonds, so a formally empty shell has one too.", "What a shell has below the lowest energy that is counted, as in the 2s bands of N, O and F, is left out, so its count can be short.", "Energies are from the valence-band top, and states are counted down to −12 eV. A shell may have gaps between its marks, so its centre is a mean and needn't be a level. Weight in a distant band can pull a mark far out, and the centre too.", "The shares of the highest filled and the lowest empty state are means over any states that are degenerate with them. Those within 0.3 eV can differ, since a flatter band nearby can outweigh that state.", "The rest of the states lies in shells that aren't named, such as most elements' outer s, or in no orbital, as between the atoms. Most metals' empty p shells aren't projected on, so their neighbours' counts and shares take in part of that weight.", "The d shell of Lu is wide enough to take in part of the neighbours' states, so its weight in the filled states can be too high.", "r²SCAN puts Lu's filled 4f levels too high, so their centre is too shallow, and their share of the highest filled states can be too high.", "These states are calculated without spin–orbit coupling, which would split I 5p and Lu 4f.", "The remaining notes are on the crystal's structure and ground state.", "The gap in r²SCAN+rVV10 is typically 20 to 30% too narrow, by our tests.", "With spin–orbit coupling a gap in r²SCAN+rVV10 is usually too narrow, so it needn't be nearer the real one than the gap without."], "caution": "The crystal's structure or ground state is in some doubt; see the notes after the results.", "values": {"filled_shells": {"Lu 5d": {"electrons_per_atom": 1.2, "centre_eV": -2.79, "lower_mark_eV": -5.3, "upper_mark_eV": -1.0}, "Lu 4f": {"electrons_per_atom": 14.0, "centre_eV": -1.8, "lower_mark_eV": -2.3, "upper_mark_eV": -1.3}, "I 5p": {"electrons_per_atom": 2.2, "centre_eV": -5.99, "lower_mark_eV": -7.4, "upper_mark_eV": -2.5}, "O 2p": {"electrons_per_atom": 4.9, "centre_eV": -2.86, "lower_mark_eV": -6.2, "upper_mark_eV": -0.9}}, "shares_within_0.3_eV_of_the_valence_band_top_percent": {"O 2p": 77, "Lu 4f": 16, "Lu 5d": 4, "the rest": 2}, "shares_within_0.3_eV_of_the_conduction_band_bottom_percent": {"I 5p": 56, "O 2p": 21, "Lu 5d": 3, "the rest": 19}, "shares_of_the_highest_filled_state_percent": {"O 2p": 81, "Lu 4f": 13, "Lu 5d": 3, "the rest": 2}, "shares_of_the_lowest_empty_state_percent": {"I 5p": 57, "O 2p": 19, "Lu 5d": 3, "the rest": 21}}, "structure": {"cell": {"a": 5.524, "b": 10.749, "c": 5.407}, "sites": [["Lu", "4a", 0.0183, 0.0963, 0], ["I", "4a", 0.0099, 0.3562, 0.4753], ["O", "4a", 0.1194, 0.72, 0.6968], ["O", "4a", 0.1274, 0.2093, 0.5967], ["O", "4a", 0.2309, 0.4306, 0.8208], ["O", "4a", 0.2446, 0.9861, 0.2502]], "relaxed_in": "r²SCAN+rVV10", "starting_structure": "a guess, made by putting other elements into another crystal's structure, and relaxing or resizing it with learned potentials"}, "ground_state": {"method": "r²SCAN+rVV10", "program": "our DFT code", "energy_above_hull_meV_per_atom": 0, "magnetic_order": "none"}, "notes_on_the_results": {"notes": ["The remaining notes are on the crystal's structure and ground state.", "The ground state's band edges weren't searched for again with spin–orbit coupling, so its gap with that may be too wide."]}, "run_times": {"this_property": ["Our DFT code, r²SCAN+rVV10 single point with density of states (24 atoms, 75 k-points, 600-point k-mesh for the density of states): 3.3 min on 16 vCPUs (Intel Xeon)."]}}